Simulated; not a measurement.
{"material": "P2₁3 CoSi(110) on F-43m TiPtSn(110)", "family": "metals on semiconductors and insulators", "design": {"substrate": "TiPtSn", "film": "CoSi", "fit": 1}, "method": "One abrupt interface between two stoichiometric slabs in vacuum, at 0 K, with the film strained to the substrate. Indices are on the axes of each space group's standard setting. Each crystal was relaxed beforehand in r²SCAN+rVV10 in VASP. The learned potential PET-MAD ranked its faces and endings, and with D3 chose the arrangement, and but for magnetic metals and some other magnets set the film's thinning and inner displacements and each slab's far face, which DFT holds as they are. r²SCAN+rVV10 in our DFT code (PAW, 480 eV, dipole correction) relaxed up to 6 Å on each side of the interface, and the same atoms of each slab alone, for up to three pairs of endings. The values are those of the pair with the highest work of separation less the cost of its two cuts, which is the potential's less what the bare slabs gain in DFT. Band edges are those of the unstrained bulk crystals in HSE06, plus any spin–orbit shift from r²SCAN in VASP, lined up by the atoms' potentials in each slab's middle, and followed to the interface along any field there.", "check_against_measurements": {"summary": "The barriers were compared with published measurements on 249 pairs, whatever face was measured and with a pair's two barriers related by its measured gap, and were 0.45 eV off for electrons and 0.53 for holes (root mean square), with the largest misses on wide gaps. Their differences between two substrates under one metal beat predicting none, though for electrons only narrowly without the gaps of over 5 eV, but those between two metals on one substrate didn't: they were 0.44 eV off against 0.38, though 70% of those measured at 0.2 eV or more had the right sign. The works were compared with those of 62 pairs, mostly from liquid drops on ceramics or glass and then raised by 28% (the median by which the solid metals' calculated surface energies exceed their liquids' measured surface tensions), and were 0.76 J/m² too high on average, most of all on nitrides, SiC and diamond, and their differences were worse than predicting none (1.04 against 0.54 J/m²). The dipole is unchecked. Where two metals' barriers were calculated to differ by 0.65 eV or more, the measured difference was typically a third of that, so a ranking of metals is the calculation's, and may not hold in real contacts. The 25 electron barriers that were calculated at 0.6 eV or less, with 1.5 eV or more for holes, were 0.5 eV too low on average. About a fifth of the library was added after this comparison: most of its magnets, ordered alloys and semimetals, every crystal of over 24 atoms, and those with Pr, Nd or a noble gas. Eleven electron barriers with those metals, seven of them Cr's, were then 0.77 eV off, or 0.43 without Cr on BN, which was 2.2 eV too low. Three more were stopped unfinished.", "properties": {"electron barrier": {"bar": "missed, with an error in a change of substrate of 0.63 eV, against a bar of 0.40 and 1.31 for predicting no change", "least_change_taken_as_resolved": "0.65 eV"}, "hole barrier": {"bar": "missed, with an error in a change of substrate of 0.80 eV, against a bar of 0.40 and 1.71 for predicting no change", "least_change_taken_as_resolved": "0.8 eV"}}, "failed": {"a barrier's change between two metals on one substrate": "an error of 0.44 eV, against a bar of 0.40 and 0.38 for predicting no change", "work of separation": "an error in a change of 1.04 J/m², against a bar of 0.45 and 0.54 for predicting no change"}}, "known_limit": "Against measurements of liquid metals on crystals with a gap, this method's works of separation did worse than predicting no change. They are those of ideal, clean faces, and can be many times the measured ones, above all on diamond, SiC and nitrides. Our DFT code often warns that a k-mesh, which is shifted off Γ, lacks the crystal's symmetry. For 107 bulk crystals with that warning, the HSE06 gaps were within 0.1 eV of VASP's. Its effect on the slabs is untested.", "warnings": ["Nothing tests how far the two crystals would react in time, or whether this interface could be grown. Other faces, endings or oxygen contents can give very different values."], "caution": "Some of these results are doubtful; see the notes after them.", "substrate": {"formula": "TiPtSn", "space_group": "F-43m", "lattice_lengths_A": [6.178, 6.178, 6.178], "face": "(110)", "cells_in_the_ending": 1, "outer_planes_before_relaxing": "TiPtSn, TiPtSn at 2.2 Å", "on_the_relaxed_bare_face": "each element's outermost atom lies at a depth of 0.0 Å for Sn, 0.4 Å for Ti and 0.4 Å for Pt", "hse06_gap_eV": 1.21, "r2scan_rvv10_gap_without_spin_orbit_coupling_eV": 0.99, "spin_orbit_coupling_included": true, "bare_ionisation_energy_eV": 4.86, "bare_electron_affinity_eV": 3.65}, "film": {"formula": "CoSi", "space_group": "P2_13", "lattice_lengths_A": [4.376, 4.376, 4.376], "face": "(110)", "cells_in_the_ending": 1, "outer_planes_before_relaxing": "Si, CoSi at 0.6 Å, Co₂ at 1.4 Å, CoSi at 2.1 Å", "on_the_relaxed_bare_face": "each element's outermost atom lies at a depth of 0.0 Å for Si and 0.6 Å for Co", "note": "The lattice lengths are the unstrained crystal's, and the bare levels the strained film's.", "bare_work_function_eV": 5.1}, "fit": "1 cell of CoSi(110) on 1 of TiPtSn(110), with [001] along [1-10], in 27.0 Å² and 65 atoms; the film is strained by −0.2% and −0.2% in the plane and +0.3% along its normal", "values": {"electron_barrier_eV": 0.46, "hole_barrier_eV": 0.74, "work_of_separation_J_per_m2": 3.54, "shortest_distance_across_A": 2.38, "interface_dipole_eV": 0.98}, "standard_errors": {}, "definitions": {"electron_barrier_eV": "The substrate's conduction edge less the Fermi level.", "hole_barrier_eV": "The Fermi level less the substrate's valence edge.", "work_of_separation_J_per_m2": "The energy to part the interface into two relaxed slabs, with the film still strained.", "shortest_distance_across_A": "The shortest distance between an atom of the substrate and one of the film.", "interface_dipole_eV": "How far joining raises the film's levels against the substrate's, from where a common vacuum level puts them."}, "search": ["the learned potential PET-MAD, with D3's dispersion, relaxed 32 placings, and has a work of separation of 3.71 J/m² for this one", "TiPtSn ends, before relaxing and in one cell of its face, in TiPtSn, TiPtSn at 2.2 Å", "CoSi ends, before relaxing and in one cell of its face, in Si, CoSi at 0.6 Å, Co₂ at 1.4 Å, CoSi at 2.1 Å", "CoSi is chiral, and the search may have laid it in either hand"], "other_endings": [], "bonding": "shortest distance across 2.38 Å (Co–Ti, the film's atom first); contacts within 1.17 times their covalent radii and 0.7 Å of both atoms' shortest: Co–Ti 3.7 per nm² at 2.38 Å, Si–Pt 7.4 per nm² at 2.52–2.58 Å, Co–Sn 7.4 per nm² at 2.57–2.97 Å, Si–Ti 7.4 per nm² at 2.67–2.76 Å, Si–Sn 3.7 per nm² at 2.67 Å, Co–Pt 7.4 per nm² at 2.98–3.00 Å", "structure": {"cell_A": [[4.369, 0.0, 0.0], [0.0, 6.178, 0.0], [0.0, 0.0, 50.4]], "symbols": "Ti Pt Sn Ti Pt Sn Ti Pt Sn Ti Pt Sn Ti Pt Sn Ti Pt Sn Ti Pt Sn Ti Pt Sn Ti Pt Sn Ti Pt Sn Ti Pt Sn Si Co Si Co Co Co Si Si Si Co Si Co Co Co Si Si Si Co Si Co Co Co Si Si Si Co Si Co Co Co Si Si", "substrate_atoms": 33, "positions_from_the_learned_potential_A": [[0.0, 6.03, 7.93], [2.19, 4.55, 7.93], [0.0, 2.91, 7.58], [2.19, 3.08, 9.93], [4.37, 1.53, 9.97], [2.18, 0.02, 10.01], [0.0, 6.18, 12.16], [2.18, 4.63, 12.15], [4.37, 3.09, 12.14], [2.18, 3.09, 14.32], [4.37, 1.54, 14.32], [2.18, 0.0, 14.32], [0.0, 6.18, 16.51], [2.18, 4.63, 16.51], [0.0, 3.09, 16.51], [2.18, 3.09, 18.69], [0.0, 1.54, 18.69], [2.18, 0.0, 18.69], [0.0, 0.0, 20.88], [2.18, 4.63, 20.88], [0.0, 3.09, 20.88], [2.18, 3.09, 23.06], [0.0, 1.54, 23.06], [2.18, 0.0, 23.06], [0.0, 0.01, 25.23], [2.18, 4.64, 25.25], [4.36, 3.11, 25.21], [2.18, 3.12, 27.4], [0.01, 1.54, 27.37], [2.2, 0.01, 27.4], [0.04, 0.06, 29.58], [2.18, 4.78, 29.71], [4.29, 3.15, 29.49], [0.12, 5.42, 42.82], [2.33, 4.88, 42.25], [3.58, 3.01, 42.27], [1.36, 2.52, 41.61], [3.59, 0.89, 41.43], [0.12, 4.66, 40.69], [1.44, 0.37, 40.93], [2.25, 4.01, 40.18], [0.07, 2.43, 39.81], [2.31, 1.79, 39.22], [3.62, 6.14, 39.24], [1.38, 5.55, 38.57], [3.57, 4.0, 38.32], [0.12, 1.57, 37.68], [1.44, 3.42, 37.69], [2.25, 0.91, 37.11], [0.07, 5.55, 36.73], [2.31, 4.89, 36.15], [3.62, 3.03, 36.15], [1.39, 2.46, 35.5], [3.57, 0.91, 35.25], [0.12, 4.66, 34.62], [1.44, 0.33, 34.6], [2.27, 4.03, 34.04], [0.06, 2.46, 33.66], [2.31, 1.8, 33.09], [3.64, 6.11, 33.0], [1.39, 5.55, 32.43], [3.57, 3.98, 32.21], [0.16, 1.55, 31.49], [1.44, 3.44, 31.66], [2.3, 0.85, 31.0]], "relaxed_positions_A": [[0.0, 6.03, 7.93], [2.19, 4.55, 7.93], [0.0, 2.91, 7.58], [2.19, 3.08, 9.93], [4.37, 1.53, 9.97], [2.18, 0.02, 10.01], [0.0, 6.18, 12.16], [2.18, 4.63, 12.15], [4.37, 3.09, 12.14], [2.18, 3.09, 14.32], [4.37, 1.54, 14.32], [2.18, 0.0, 14.32], [0.0, 6.18, 16.51], [2.18, 4.63, 16.51], [0.0, 3.09, 16.51], [2.18, 3.09, 18.69], [0.0, 1.54, 18.69], [2.18, 0.0, 18.69], [0.0, 0.0, 20.88], [2.18, 4.63, 20.88], [0.0, 3.09, 20.88], [2.18, 3.09, 23.06], [0.0, 1.54, 23.06], [2.18, 0.0, 23.06], [0.0, 0.01, 25.24], [2.19, 4.64, 25.25], [4.37, 3.11, 25.22], [2.18, 3.12, 27.42], [0.02, 1.55, 27.36], [2.21, 0.02, 27.42], [0.06, 0.05, 29.62], [2.19, 4.77, 29.71], [4.31, 3.13, 29.49], [0.12, 5.4, 42.89], [2.33, 4.87, 42.32], [3.58, 2.99, 42.34], [1.36, 2.51, 41.68], [3.58, 0.87, 41.5], [0.12, 4.65, 40.76], [1.44, 0.36, 41.0], [2.25, 3.99, 40.25], [0.06, 2.41, 39.88], [2.31, 1.78, 39.28], [3.61, 6.12, 39.31], [1.38, 5.53, 38.64], [3.57, 3.98, 38.39], [0.12, 1.55, 37.75], [1.43, 3.41, 37.76], [2.25, 0.9, 37.18], [0.07, 5.53, 36.8], [2.3, 4.89, 36.22], [3.61, 3.02, 36.2], [1.38, 2.44, 35.56], [3.57, 0.89, 35.3], [0.11, 4.63, 34.68], [1.43, 0.31, 34.66], [2.26, 4.01, 34.1], [0.05, 2.43, 33.7], [2.28, 1.79, 33.11], [3.63, 6.09, 33.05], [1.38, 5.53, 32.49], [3.55, 3.97, 32.24], [0.15, 1.52, 31.49], [1.42, 3.44, 31.7], [2.3, 0.8, 31.05]], "largest_force_eV_per_A": 0.017}, "notes_on_the_results": {"warnings": ["The slab of TiPtSn carries a field, by which its levels are put 0.19 eV lower at the interface than in its middle. The values are less sure for that.", "Alone, the slab of TiPtSn has states deep in its gap, as a face that isn't fully reconstructed does. Its bare levels, the dipole and the work may therefore be far from a real surface's, and so may the line-up where the crystals hardly bond."]}, "run_times": ["structure search with the learned potential PET-MAD and D3 (65 atoms): 134 s on 16 vCPUs (AMD EPYC).", "r²SCAN+rVV10 potentials and edges of a bulk crystal in our DFT code (3 atoms): 5 s on 16 vCPUs (AMD EPYC).", "HSE06 band edges of a bulk crystal in our DFT code (3 atoms): 8 s on 16 vCPUs (AMD EPYC).", "r²SCAN+rVV10 relaxation of a slab in our DFT code, 3 runs (32 to 65 atoms): 67 to 254 s each on 16 vCPUs (AMD EPYC, Intel Xeon).", "r²SCAN+rVV10 single point of a slab in our DFT code, 3 runs (32 to 65 atoms): 74 to 325 s each on 16 vCPUs (Intel Xeon)."]}